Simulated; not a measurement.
{"subject": "Diffusion of the Al interstitial along the coincidence interface of RuAl(110) with O-terminated α-quartz SiO2(0001)", "series": ["Interstitials diffusing along the coincidence interface of RuAl(110) with O-terminated α-quartz SiO2(0001), in which the moving element changes", "Diffusion of the Al interstitial along interfaces of RuAl (CsCl type), in which the liner or cap changes"], "method": "Plane-wave PAW r²SCAN, at a cutoff of 540 eV, with no spin–orbit coupling, zero-point energy, tunnelling or entropy. The periodic cell has 234 sites and one defect, 8.4 Å from its images. Its size is fixed, as are the atoms at its second interface, 13.8 Å away through the RuAl and 10.7 Å on the other side. The perfect crystal's cell has 128 sites, and meshes that are about as dense. The perfect crystal's lowest form was also relaxed in r²SCAN in a cell of 432 sites. That changes its lowest energy by -0.10 eV in r²SCAN, and the segregation energies count from there. PBEsol and RPBE take r²SCAN's change. The perfect crystal's barriers are still the smaller cell's. A learned potential proposed the defect's forms and the hops between them, some of several atoms at once, from 4.5 Å into the RuAl, where heights are negative, to 1.0 Å beyond the interface. An optimiser of ours then relaxed on r²SCAN's forces the forms that might be lowest, and the forms and saddles of the lowest routes, aiming at 0.03 eV/Å, on 3 k-points and with a Gaussian smearing of 0.25 eV. Those runs had no spin. For some lesser hop it found only a path that stays under the route's top, and no saddle. Hops in which atoms pass from site to site in a ring round the cell, or that take an antisite about half its width from the rest of the defect, were left out. Each relaxed hop was traced from end to end, in steps that move no atom by more than about 1 Å, so a short one may have no points but its ends and its top. No frequencies were calculated. Each energy is a single point on 19 k-points, with a search for lower electronic states, extrapolated from a smearing of 0.15 eV. There the program solves a few k-points and interpolates to the rest, and the search's trials take a coarser mesh. The other methods are such single points on r²SCAN's deciding structures, on 19 k-points, scaled to their own volume of RuAl: PBEsol (510 eV, lengths × 0.9975) and RPBE (510 eV, lengths × 1.0131). Lengths, charges and moments are r²SCAN's. A route is a chain of hops that carries the defect on without end, at least partly along the named direction, and its migration barrier is its highest point over that defect's lowest form. Forms with Al on the other element's site, beside an extra atom of that, were sought too, and a barrier counts from one if it's lowest. Hops to them weren't sought systematically, though any that turned up count, and that atom wasn't followed away. The clean interface has the crystal's composition, and a strongly bound defect may mean that a real one doesn't. Each migration barrier counts from the lowest state in its own cell, so where the interface binds the mover it can have a higher one than the crystal and still carry more.", "known_errors": "In random cases without a gap, a second search, twice as hard and on another potential, changed the easiest direction's value by 0.03 eV on average (2% of the mean value), and by over 0.1 eV in 4 of 32, and the other direction's by 0.02 eV on average (1% of the mean value), and by over 0.1 eV in 3 of 32. In tests, mostly of metals' grain boundaries, a new search in a cell of about twice the area changed the easiest direction's value by 0.15 eV on average (8% of the mean value), and by over 0.1 eV in 7 of 12, and the other direction's by 0.13 eV on average (6% of the mean value), and by over 0.1 eV in 3 of 11. One ordered boundary or interface at 0 K isn't a real one, which is more disordered and has many routes. ", "lab_check": "This sort missed its lab check, of activation energies along wires' interfaces. Differences between liners or caps were off by 0.39 eV, or 128% of their measured size. Real liners and caps are often amorphous, and ours are crystals.", "clean_interface": {"method": "r²SCAN", "surface_cells_of_wire_and_partner": [10, 6], "angle_between_their_shortest_lattice_vectors_deg": 0.0, "wire_strain_percent": 0, "partner_principal_strains_percent": [1.1, -1.0], "wire_thickness_A": 13.8, "partner_thickness_A": 10.7, "wire_atoms_in_a_full_layer": 20, "wire_atoms_added_at_the_interface": 12, "wires_outer_layers": [{"atoms": 12, "spacing_from_the_partners_first_layer_A": 1.12}], "pairs_across_the_interface": {"Al-O": {"shortest_A": 1.73, "within_2.24_A": {"pairs_per_nm2": 15.1, "mean_A": 1.89}}, "Al-Si": {"shortest_A": 2.64, "within_2.78_A": {"pairs_per_nm2": 0.8, "mean_A": 2.64}}, "Ru-O": {"shortest_A": 2.17, "within_2.54_A": {"pairs_per_nm2": 1.6, "mean_A": 2.18}}, "Ru-Si": {"shortest_A": 3.04, "within_3.08_A": {"pairs_per_nm2": 0.8, "mean_A": 3.04}}}, "work_of_separation_J_m2": 6.27, "parted_face": "The faces keep the interface's own arrangement or number of atoms, so they aren't both perfect.", "work_of_adhesion_against_a_perfect_face_J_m2": 5.44, "work_of_parting_one_layer_within_the_wire_J_m2": 3.55, "bonds_that_the_partners_bare_face_formed_A": {"O-O": [1.61, 1.61, 1.61, 1.61, 1.61, 1.62]}, "partner": "Every layer of it has distorted, by 0.17 to 1.03 Å.", "doubts": ["Some of these results are doubtful; see the notes after them."], "found_by": "learned potentials' searches over translations and the number of the wire's formula units, with the lowest forms relaxed in r²SCAN. The orientation and termination were chosen, and the interface was kept sharp.", "antisites": "The clean interface already has Ru on sites of the crystal's Al (2.4 to 2.6 Å from the plane). Sites here are named by their atoms in the clean cell. So a guest or vacancy in such an atom's place is really on the other sublattice, and its binding includes that antisite's removal, while the other element in its place restores the crystal's order.", "notes_on_the_results": {"doubts": ["It has an electronic state 0.10 eV a cell below the one in which it was relaxed."]}}, "doubts": ["Some of these results are doubtful; see the notes after them."], "in_the_perfect_crystal": [{"defect": "the Al interstitial", "searched": {"PET-MAD": {"starts": 105, "forms": 3, "paths": 252}, "r²SCAN": {"forms": 2, "paths": 1, "further_tops_looked_at": 9}}, "forms": [{"form": "A", "antisites": ["Al on Ru"], "atoms_between_sites": ["Ru", "Ru"], "Al_atom_farthest_off_a_site": {"neighbours_A": {"Ru": [2.23, 2.41], "Al": [2.54, 2.54, 2.54, 2.54]}, "next_atom_beyond_those_A": 2.9, "Voronoi_volume_A3": 13.3, "from_the_nearest_Al_site_A": 2.28, "Bader_charge_e": 1.49}, "host_atoms_well_off_their_sites": 3, "over_the_lowest_form_eV": {"r²SCAN": 0.0}}, {"form": "B", "atoms_between_sites": ["Al", "Al"], "Al_atom_farthest_off_a_site": {"neighbours_A": {"Al": [2.16, 2.49, 2.49], "Ru": [2.22, 2.22, 2.68, 2.68, 2.68, 2.68]}, "next_atom_beyond_those_A": 3.14, "Voronoi_volume_A3": 11.6, "from_the_nearest_Al_site_A": 1.13}, "host_atoms_well_off_their_sites": 2, "over_the_lowest_form_eV": {"r²SCAN": 0.44}}], "main_hops": [{"hop": 1, "between_forms": ["A", "B"], "atoms_that_move_A": [["Al", 1.31], ["Ru", 1.29], ["Ru", 0.9], ["Al", 0.81]], "Al_at_the_top": {"neighbours_A": {"Ru": [2.24, 2.28, 2.66, 2.66], "Al": [2.24, 2.48, 2.48, 2.77]}, "next_atom_beyond_those_A": 3.03, "Voronoi_volume_A3": 12.2, "moment_muB": 0.01}, "top_over_its_two_ends_eV": {"r²SCAN": [0.54, 0.1]}, "top_over_the_lowest_form_eV": {"r²SCAN": 0.54}}], "lowest_route_in_any_direction": {"hops_in_a_repeat": 2, "repeat_A": 4.21, "highest_hop": 1, "migration_barrier_eV": {"r²SCAN": 0.54, "PBEsol": 0.33, "RPBE": 0.38}}}], "at_the_interface": [{"defect": "the Al interstitial", "searched": {"PET-MAD": {"starts": 384, "forms": 74, "paths": 379}, "r²SCAN": {"forms": 12, "paths": 10, "further_tops_looked_at": 22}}, "forms": [{"form": "A", "atoms_between_sites": ["Al", "Al"], "Al_atom_farthest_off_a_site": {"height_A": -0.52, "neighbours_A": {"O": [1.88, 1.88]}, "next_atom_beyond_those_A": 2.58, "Voronoi_volume_A3": 13.1, "from_the_nearest_Al_site_A": 2.24, "Bader_charge_e": 2.08, "moment_muB": -0.0}, "host_atoms_well_off_their_sites": 1, "over_the_lowest_form_eV": {"r²SCAN": 0.0}}, {"form": "B", "atoms_between_sites": ["Al", "Al"], "Al_atom_farthest_off_a_site": {"height_A": -0.64, "neighbours_A": {"O": [1.84, 1.93]}, "next_atom_beyond_those_A": 2.57, "Voronoi_volume_A3": 13.5, "from_the_nearest_Al_site_A": 2.32, "Bader_charge_e": 2.07, "moment_muB": -0.01}, "host_atoms_well_off_their_sites": 2, "over_the_lowest_form_eV": {"r²SCAN": 0.06}}, {"form": "C", "atoms_between_sites": ["Al", "O"], "Al_atom_farthest_off_a_site": {"height_A": -0.64, "neighbours_A": {"O": [1.87, 1.9]}, "next_atom_beyond_those_A": 2.62, "Voronoi_volume_A3": 12.2, "from_the_nearest_Al_site_A": 2.38, "Bader_charge_e": 2.08, "moment_muB": -0.01}, "host_atoms_well_off_their_sites": 1, "over_the_lowest_form_eV": {"r²SCAN": 0.1}}, {"form": "D", "atoms_between_sites": ["Al", "O"], "Al_atom_farthest_off_a_site": {"height_A": -0.62, "neighbours_A": {"O": [1.85, 1.93]}, "next_atom_beyond_those_A": 2.61, "Voronoi_volume_A3": 12.7, "from_the_nearest_Al_site_A": 2.35, "Bader_charge_e": 2.06, "moment_muB": -0.01}, "host_atoms_well_off_their_sites": 2, "over_the_lowest_form_eV": {"r²SCAN": 0.24}}, {"form": "E", "atoms_between_sites": ["Al", "O"], "Al_atom_farthest_off_a_site": {"height_A": -0.77, "neighbours_A": {"O": [1.81]}, "next_atom_beyond_those_A": 2.44, "Voronoi_volume_A3": 13.2, "from_the_nearest_Al_site_A": 2.05, "moment_muB": -0.0}, "host_atoms_well_off_their_sites": 1, "over_the_lowest_form_eV": {"r²SCAN": 1.2}}, {"form": "F", "atoms_between_sites": ["Al", "Al"], "Al_atom_farthest_off_a_site": {"height_A": -0.49, "neighbours_A": {"O": [1.96, 1.96]}, "next_atom_beyond_those_A": 2.49, "Voronoi_volume_A3": 12.7, "from_the_nearest_Al_site_A": 2.32, "moment_muB": 0.02}, "host_atoms_well_off_their_sites": 2, "over_the_lowest_form_eV": {"r²SCAN": 1.3}}, {"form": "G", "atoms_between_sites": ["Al", "Al", "O", "O"], "Al_atom_farthest_off_a_site": {"height_A": -0.69, "neighbours_A": {"O": [1.83]}, "next_atom_beyond_those_A": 2.33, "Voronoi_volume_A3": 12.5, "from_the_nearest_Al_site_A": 2.08, "Bader_charge_e": 2.02, "moment_muB": -0.0}, "host_atoms_well_off_their_sites": 1, "over_the_lowest_form_eV": {"r²SCAN": 1.35}}, {"form": "H", "atoms_between_sites": ["Al", "Al"], "Al_atom_farthest_off_a_site": {"height_A": -0.7, "neighbours_A": {"O": [1.85, 2.0]}, "next_atom_beyond_those_A": 2.4, "Voronoi_volume_A3": 11.6, "from_the_nearest_Al_site_A": 2.27, "moment_muB": 0.0}, "host_atoms_well_off_their_sites": 2, "over_the_lowest_form_eV": {"r²SCAN": 1.52}}, {"form": "I", "atoms_between_sites": ["Al", "Al"], "Al_atom_farthest_off_a_site": {"height_A": -0.69, "neighbours_A": {"O": [1.77]}, "next_atom_beyond_those_A": 2.35, "Voronoi_volume_A3": 13.8, "from_the_nearest_Al_site_A": 1.52, "Bader_charge_e": 1.58, "moment_muB": -0.01}, "host_atoms_well_off_their_sites": 2, "over_the_lowest_form_eV": {"r²SCAN": 1.54}}, {"form": "J", "atoms_between_sites": ["Al"], "Al_atom_farthest_off_a_site": {"height_A": -0.69, "neighbours_A": {"O": [1.85, 2.0]}, "next_atom_beyond_those_A": 2.41, "Voronoi_volume_A3": 11.6, "from_the_nearest_Al_site_A": 2.31, "Bader_charge_e": 2.2, "moment_muB": -0.0}, "host_atoms_well_off_their_sites": 1, "over_the_lowest_form_eV": {"r²SCAN": 1.68}}], "main_hops": [{"hop": 1, "between_forms": ["D", "C"], "atoms_that_move_A": [["O", 1.23], ["O", 0.93]], "O_at_the_top": {"height_A": 0.94, "neighbours_A": {"Si": [1.58], "Al": [1.8]}, "next_atom_beyond_those_A": 2.46, "Voronoi_volume_A3": 14.9, "Bader_charge_e": -1.71, "moment_muB": 0.0}, "top_over_its_two_ends_eV": {"r²SCAN": [0.11, 0.25]}, "top_over_the_lowest_form_eV": {"r²SCAN": 0.35}}, {"hop": 2, "between_forms": ["B", "D"], "atoms_that_move_A": [["Al", 1.71]], "Al_at_the_top": {"height_A": -0.52, "neighbours_A": {"O": [1.87, 2.24], "Ru": [2.41]}, "next_atom_beyond_those_A": 2.64, "Voronoi_volume_A3": 15.5, "Bader_charge_e": 1.83, "moment_muB": 0.0}, "top_over_its_two_ends_eV": {"r²SCAN": [0.56, 0.38]}, "top_over_the_lowest_form_eV": {"r²SCAN": 0.62}}, {"hop": 3, "between_forms": ["A", "F"], "atoms_that_move_A": [["Al", 2.72], ["Al", 2.28]], "Al_at_the_top": {"height_A": -0.62, "neighbours_A": {"O": [1.84]}, "next_atom_beyond_those_A": 2.45, "Voronoi_volume_A3": 14.1, "moment_muB": 0.02}, "top_over_its_two_ends_eV": {"r²SCAN": [1.83, 0.52]}, "top_over_the_lowest_form_eV": {"r²SCAN": 1.83}}, {"hop": 4, "between_forms": ["I", "J"], "atoms_that_move_A": [["Al", 1.61], ["Al", 1.17]], "Al_at_the_top": {"height_A": -0.44, "neighbours_A": {"O": [1.88, 2.01]}, "next_atom_beyond_those_A": 2.44, "Voronoi_volume_A3": 11.8, "Bader_charge_e": 2.13, "moment_muB": 0.01}, "top_over_its_two_ends_eV": {"r²SCAN": [0.3, 0.17]}, "top_over_the_lowest_form_eV": {"r²SCAN": 1.85}}, {"hop": 5, "between_forms": ["C", "A"], "atoms_that_move_A": [["Al", 2.39], ["Al", 2.34]], "Al_at_the_top": {"height_A": -0.49, "neighbours_A": {"O": [1.7]}, "next_atom_beyond_those_A": 2.39, "Voronoi_volume_A3": 15.1, "Bader_charge_e": 1.97, "moment_muB": -0.0}, "top_over_its_two_ends_eV": {"r²SCAN": [1.75, 1.86]}, "top_over_the_lowest_form_eV": {"r²SCAN": 1.86}}, {"hop": 6, "between_forms": ["H", "F"], "atoms_that_move_A": [["Al", 2.13], ["Al", 2.03], ["Al", 0.85], ["O", 0.82]], "Al_at_the_top": {"height_A": -0.72, "neighbours_A": {"O": [1.78]}, "next_atom_beyond_those_A": 2.37, "Voronoi_volume_A3": 12.5, "moment_muB": -0.0}, "top_over_its_two_ends_eV": {"r²SCAN": [0.38, 0.6]}, "top_over_the_lowest_form_eV": {"r²SCAN": 1.9}}, {"hop": 7, "between_forms": ["H", "J"], "atoms_that_move_A": [["Al", 1.83]], "Al_at_the_top": {"height_A": -0.55, "neighbours_A": {"O": [1.82]}, "next_atom_beyond_those_A": 2.35, "Voronoi_volume_A3": 16.0, "Bader_charge_e": 1.87, "moment_muB": -0.0}, "top_over_its_two_ends_eV": {"r²SCAN": [0.53, 0.37]}, "top_over_the_lowest_form_eV": {"r²SCAN": 2.05}}], "lowest_route_along_[001]": {"hops_in_a_repeat": 7, "repeat_A": {"[001]": 14.91, "[1-10]": 8.44}, "highest_hop": 7, "migration_barrier_eV": {"r²SCAN": 2.05, "PBEsol": 1.89, "RPBE": 1.76}}, "lowest_route_along_[1-10]": {"hops_in_a_repeat": 4, "repeat_A": {"[001]": 0.0, "[1-10]": 8.44}, "highest_hop": 5, "migration_barrier_eV": {"r²SCAN": 1.86, "PBEsol": 1.72, "RPBE": 1.71}}}], "result": {"in the perfect crystal": {"migration_barrier_eV": {"r²SCAN": 0.54, "PBEsol": 0.33, "RPBE": 0.38}}, "along [001]": {"migration_barrier_eV": {"r²SCAN": 2.05, "PBEsol": 1.89, "RPBE": 1.76}}, "along [1-10]": {"migration_barrier_eV": {"r²SCAN": 1.86, "PBEsol": 1.72, "RPBE": 1.71}}, "segregation_energy_eV_negative_if_bound": {"r²SCAN": -5.38, "PBEsol": -5.71, "RPBE": -5.02}, "easiest_top_over_the_lowest_state_in_the_perfect_crystal_eV": {"r²SCAN": -3.52, "PBEsol": -3.99, "RPBE": -3.31}, "easiest_direction_less_the_perfect_crystal_eV": {"r²SCAN": 1.32, "PBEsol": 1.39, "RPBE": 1.33}, "agreement": "The methods agree on the sign. In r²SCAN, PBEsol and RPBE the migration barrier is higher along the interface. They span 0.07 eV, or 5% of the largest.", "with_the_segregation_energy_counted": {"about": "That difference plus the segregation energy is the change in the activation energy of the flux that this defect carries, while it's dilute and in equilibrium with the perfect crystal. A strongly bound one soon fills its sites, and then gains less. Another defect may carry more.", "easiest_direction_less_the_perfect_crystal_eV": {"r²SCAN": -4.06, "PBEsol": -4.32, "RPBE": -3.69}, "agreement": "The methods agree on the sign. In r²SCAN, PBEsol and RPBE that flux has a lower activation energy along the interface. They span 0.63 eV, or 15% of the largest."}, "log10_rates": {"about": "The common logarithm of (kT/h) exp(−E/kT), per second, with that migration barrier as E. The prefactor is assumed, and entropies and correlation are left out, so it may be off by a few powers of ten. It's for a defect that is already there.", "at_100_C": {"easiest direction": {"r²SCAN": -12.2, "PBEsol": -10.3, "RPBE": -10.2, "spread": 2.0}, "perfect crystal": {"r²SCAN": 5.6, "PBEsol": 8.4, "RPBE": 7.8, "spread": 2.8}}, "at_400_C": {"easiest direction": {"r²SCAN": -0.8, "PBEsol": 0.3, "RPBE": 0.3, "spread": 1.1}, "perfect crystal": {"r²SCAN": 9.1, "PBEsol": 10.7, "RPBE": 10.3, "spread": 1.6}}}}, "structures": {"of": "the Al interstitial, at the interface, relaxed in r²SCAN", "cell_A": [[0.0, 8.4365, 0.0], [-14.9137, 0.0, 0.0], [-0.4803, -0.4658, 24.4985]], "interface_at_z_A": 12.25, "symbols": "Ru Ru Ru Ru Ru Ru Ru Ru Ru Ru Si Si Si Si Si Si O O O O O O O O O O O O Al Al Al Al Al Al Al Al Al Al Ru Ru Ru Ru Ru Ru Ru Ru Ru Ru Ru Ru Ru Ru Ru Ru Ru Ru Ru Ru Ru Ru Ru Ru Ru Ru Ru Ru Ru Ru Ru Ru Ru Ru Ru Ru Ru Ru Ru Ru Ru Ru Ru Ru Ru Ru Ru Ru Ru Ru O O O O O O O O O O O O Si Si Si Si Si Si O O O O O O O O O O O O Si Si Si Si Si Si O O O O O O O O O O O O Si Si Si Si Si Si O O O O O O O O O O O O Si Si Si Si Si Si O O O O O O O O O O O O Ru Ru Ru Ru Ru Ru Al Al Al Al Al Al Al Al Al Al Al Al Al Al Al Al Al Al Al Al Al Al Al Al Al Al Al Al Al Al Al Al Al Al Al Al Al Al Al Al Al Al Al Al Al Al Al Al Al Al Al Al Al Al Al Al Al", "lowest_form_A": [[2.06, -0.82, 23.58], [2.19, -5.2, 23.88], [5.43, -0.89, 23.56], [4.87, -5.05, 23.5], [8.08, -0.75, 23.67], [8.36, -5.07, 23.51], [11.22, -0.86, 23.61], [11.17, -5.09, 23.8], [14.09, -0.95, 23.8], [14.11, -5.05, 23.71], [0.29, -2.57, 21.15], [5.18, -2.75, 21.06], [10.23, -2.83, 21.06], [2.67, -6.99, 21.08], [7.71, -7.05, 21.05], [12.63, -6.87, 21.21], [1.59, -2.43, 22.08], [6.38, -2.33, 22.07], [11.56, -2.48, 21.91], [3.97, -6.7, 22.0], [8.97, -6.5, 21.9], [13.91, -6.81, 22.22], [4.13, -3.53, 22.04], [9.16, -3.43, 22.13], [14.15, -3.05, 22.34], [6.81, -7.83, 22.19], [11.47, -7.27, 22.32], [1.57, -7.72, 22.04], [3.82, -7.45, 23.64], [3.66, -2.78, 23.63], [6.61, -6.88, 23.72], [6.68, -3.21, 23.64], [9.74, -7.26, 23.38], [9.58, -2.79, 23.76], [12.68, -7.21, 23.81], [12.56, -3.02, 23.34], [0.52, -7.18, 23.4], [0.78, -3.08, 23.68], [2.66, -6.62, 1.05], [2.7, -2.51, 1.17], [5.65, -6.71, 1.18], [5.67, -2.48, 1.14], [8.67, -6.72, 1.1], [8.61, -2.47, 1.18], [11.58, -6.68, 1.18], [11.67, -2.53, 1.11], [14.66, -6.74, 1.2], [14.57, -2.43, 1.14], [2.68, -4.6, 3.33], [2.71, -0.38, 3.29], [5.7, -4.61, 3.33], [5.65, -0.38, 3.3], [8.62, -4.59, 3.29], [8.66, -0.39, 3.32], [11.62, -4.61, 3.32], [11.6, -0.38, 3.32], [14.61, -4.6, 3.37], [14.61, -0.38, 3.3], [2.69, -2.48, 5.44], [2.68, -6.74, 5.43], [5.66, -2.52, 5.42], [5.67, -6.7, 5.44], [8.66, -2.49, 5.4], [8.65, -6.71, 5.42], [11.63, -2.49, 5.42], [11.62, -6.7, 5.43], [14.6, -2.49, 5.42], [14.61, -6.71, 5.43], [2.64, -0.42, 7.53], [2.77, -4.62, 7.65], [5.58, -0.38, 7.62], [5.7, -4.63, 7.56], [8.64, -0.38, 7.52], [8.63, -4.63, 7.58], [11.67, -0.37, 7.54], [11.58, -4.59, 7.54], [14.68, -0.39, 7.51], [14.6, -4.6, 7.5], [2.67, -6.68, 9.78], [2.63, -2.6, 9.62], [5.6, -6.8, 9.59], [5.72, -2.44, 9.56], [8.7, -6.66, 9.75], [7.03, -4.6, 9.67], [11.79, -6.8, 10.01], [11.57, -2.35, 9.9], [14.63, -6.71, 9.64], [14.64, -2.52, 9.82], [1.46, -3.88, 12.93], [7.24, -3.69, 12.94], [12.76, -4.32, 12.74], [4.43, -8.04, 13.1], [10.44, -8.11, 12.91], [0.46, -0.18, 12.87], [2.92, -1.81, 12.89], [8.81, -1.65, 12.82], [12.94, -1.26, 12.84], [6.01, -5.98, 12.86], [10.28, -5.35, 13.02], [-0.05, -6.04, 12.95], [3.64, -0.76, 13.92], [9.29, -0.45, 13.8], [14.12, -0.58, 13.79], [6.5, -4.75, 13.83], [11.48, -4.65, 13.78], [0.85, -5.03, 13.89], [-0.06, -4.24, 14.97], [5.22, -4.11, 14.6], [10.9, -3.27, 14.38], [2.55, -8.45, 14.85], [8.11, -7.87, 14.25], [13.29, -7.82, 14.49], [4.69, -1.54, 14.89], [9.92, -1.03, 15.16], [-0.31, -1.64, 14.89], [7.48, -5.41, 14.94], [12.1, -5.53, 14.98], [1.97, -5.88, 14.7], [0.19, -2.87, 15.79], [5.19, -2.87, 15.64], [10.42, -2.47, 15.7], [2.53, -7.06, 15.66], [7.8, -6.87, 15.53], [12.76, -6.83, 15.65], [1.73, -2.68, 16.2], [6.68, -2.63, 16.24], [11.73, -2.27, 16.6], [4.01, -6.72, 16.21], [9.12, -6.76, 16.44], [14.02, -6.42, 16.55], [4.2, -3.26, 16.85], [9.24, -3.19, 16.54], [14.23, -2.96, 17.13], [6.55, -7.41, 16.4], [11.66, -7.53, 16.59], [1.55, -7.28, 16.93], [2.73, -2.99, 17.45], [7.82, -3.03, 17.32], [12.73, -2.88, 17.69], [5.19, -7.14, 17.24], [10.29, -7.29, 17.42], [0.12, -7.05, 17.62], [2.21, -4.31, 18.23], [7.45, -4.41, 18.09], [12.27, -4.37, 18.1], [4.8, -8.51, 18.03], [9.89, -8.69, 18.08], [14.46, -8.46, 18.16], [2.78, -1.73, 18.46], [7.9, -1.87, 18.44], [12.75, -1.9, 18.97], [5.36, -5.94, 18.31], [10.51, -6.21, 18.61], [0.26, -6.01, 18.84], [3.8, -0.68, 19.16], [8.86, -0.82, 19.19], [13.68, -0.67, 19.41], [6.34, -4.96, 19.15], [11.35, -5.01, 19.25], [1.27, -4.88, 19.4], [0.37, -3.69, 20.01], [5.56, -3.72, 19.82], [10.38, -3.88, 19.83], [2.95, -7.9, 19.78], [8.01, -8.05, 19.81], [12.73, -8.01, 20.09], [4.6, -1.41, 20.35], [9.69, -1.47, 20.4], [-0.16, -1.17, 20.51], [7.0, -5.78, 20.37], [12.3, -5.49, 20.48], [2.13, -5.55, 20.58], [8.6, -2.57, 9.56], [3.9, -0.41, 9.72], [1.32, -0.42, 9.68], [2.7, -4.9, 11.45], [5.6, -0.52, 11.47], [4.5, -4.6, 9.81], [4.28, -4.56, 1.31], [4.18, -0.39, 1.15], [7.15, -4.6, 1.16], [7.14, -0.37, 1.25], [10.07, -4.57, 1.25], [10.16, -0.38, 1.2], [13.17, -4.62, 1.29], [13.04, -0.33, 1.28], [1.09, -4.54, 1.32], [1.26, -0.38, 1.26], [4.18, -2.5, 3.3], [4.16, -6.7, 3.3], [7.14, -2.48, 3.3], [7.18, -6.72, 3.28], [10.16, -2.5, 3.28], [10.11, -6.7, 3.31], [13.1, -2.48, 3.31], [13.12, -6.71, 3.31], [1.18, -2.48, 3.3], [1.21, -6.71, 3.32], [4.21, -0.39, 5.4], [4.14, -4.61, 5.4], [7.13, -0.38, 5.41], [7.2, -4.6, 5.42], [10.15, -0.38, 5.44], [10.12, -4.6, 5.4], [13.11, -0.38, 5.4], [13.09, -4.61, 5.43], [1.17, -0.39, 5.36], [1.22, -4.6, 5.44], [4.13, -6.73, 7.49], [4.18, -2.51, 7.5], [7.18, -6.74, 7.53], [7.16, -2.47, 7.43], [10.17, -6.72, 7.56], [10.16, -2.47, 7.51], [13.1, -6.71, 7.53], [13.12, -2.48, 7.57], [1.21, -6.68, 7.53], [1.16, -2.54, 7.5], [4.41, -6.6, 11.99], [4.12, -2.52, 11.6], [7.09, -6.66, 11.53], [9.85, -2.43, 11.54], [10.2, -4.61, 9.64], [10.11, -0.33, 9.51], [13.07, -4.53, 9.47], [13.27, -0.42, 9.51], [1.04, -4.62, 9.57], [7.31, -0.37, 9.65], [13.44, -5.84, 11.74], [0.92, -7.25, 11.76], [13.11, -2.77, 11.74], [7.19, -2.42, 11.74], [1.38, -2.4, 11.84], [10.1, -6.58, 11.8], [11.77, -8.73, 11.73]], "top_of_the_easiest_route_A": [[2.06, -0.82, 23.58], [2.19, -5.2, 23.88], [5.43, -0.89, 23.56], [4.87, -5.05, 23.5], [8.08, -0.75, 23.67], [8.36, -5.07, 23.51], [11.22, -0.86, 23.61], [11.17, -5.09, 23.8], [14.09, -0.95, 23.8], [14.11, -5.05, 23.71], [0.29, -2.57, 21.15], [5.18, -2.75, 21.06], [10.23, -2.83, 21.06], [2.67, -6.99, 21.08], [7.71, -7.05, 21.05], [12.63, -6.87, 21.21], [1.59, -2.43, 22.08], [6.38, -2.33, 22.07], [11.56, -2.48, 21.91], [3.97, -6.7, 22.0], [8.97, -6.5, 21.9], [13.91, -6.81, 22.22], [4.13, -3.53, 22.04], [9.16, -3.43, 22.13], [14.15, -3.05, 22.34], [6.81, -7.83, 22.19], [11.47, -7.27, 22.32], [1.57, -7.72, 22.04], [3.82, -7.45, 23.64], [3.66, -2.78, 23.63], [6.61, -6.88, 23.72], [6.68, -3.21, 23.64], [9.74, -7.26, 23.38], [9.58, -2.79, 23.76], [12.68, -7.21, 23.81], [12.56, -3.02, 23.34], [0.52, -7.18, 23.4], [0.78, -3.08, 23.68], [2.66, -6.62, 1.05], [2.7, -2.51, 1.17], [5.65, -6.71, 1.18], [5.67, -2.48, 1.14], [8.67, -6.72, 1.1], [8.61, -2.47, 1.18], [11.57, -6.68, 1.18], [11.67, -2.52, 1.11], [14.66, -6.73, 1.19], [14.57, -2.42, 1.14], [2.68, -4.59, 3.32], [2.71, -0.38, 3.29], [5.69, -4.61, 3.33], [5.65, -0.37, 3.3], [8.62, -4.58, 3.29], [8.65, -0.38, 3.32], [11.62, -4.6, 3.31], [11.6, -0.37, 3.32], [14.61, -4.59, 3.36], [14.61, -0.37, 3.3], [2.68, -2.47, 5.44], [2.67, -6.73, 5.43], [5.66, -2.51, 5.43], [5.67, -6.69, 5.44], [8.65, -2.47, 5.4], [8.64, -6.71, 5.43], [11.63, -2.47, 5.41], [11.62, -6.69, 5.42], [14.6, -2.48, 5.41], [14.6, -6.7, 5.43], [2.64, -0.4, 7.54], [2.76, -4.61, 7.64], [5.57, -0.38, 7.63], [5.69, -4.62, 7.56], [8.64, -0.36, 7.55], [8.6, -4.62, 7.57], [11.66, -0.35, 7.54], [11.6, -4.57, 7.49], [14.67, -0.36, 7.53], [14.6, -4.58, 7.49], [2.67, -6.68, 9.72], [2.63, -2.6, 9.64], [5.59, -6.81, 9.59], [5.71, -2.45, 9.59], [8.64, -6.63, 9.78], [6.98, -4.61, 9.67], [11.78, -6.72, 9.99], [11.58, -2.36, 9.79], [14.63, -6.68, 9.63], [14.64, -2.48, 9.8], [1.39, -3.89, 12.93], [7.51, -4.01, 12.72], [12.75, -4.22, 12.72], [4.36, -8.07, 13.06], [10.54, -8.25, 13.18], [0.54, -0.16, 12.83], [2.92, -1.87, 12.94], [8.78, -1.68, 12.84], [12.97, -1.11, 12.74], [5.94, -6.05, 12.85], [10.22, -5.14, 13.11], [-0.11, -6.04, 12.95], [3.62, -0.77, 13.93], [9.27, -0.49, 13.87], [14.18, -0.57, 13.73], [6.55, -4.82, 13.73], [11.53, -4.56, 13.8], [0.83, -5.05, 13.88], [-0.04, -4.32, 15.03], [5.36, -3.94, 14.38], [11.07, -3.19, 14.52], [2.53, -8.49, 14.88], [8.06, -7.89, 14.25], [13.43, -7.87, 14.59], [4.71, -1.48, 14.91], [9.68, -1.13, 15.3], [-0.26, -1.77, 14.69], [7.44, -5.44, 14.93], [12.15, -5.59, 14.86], [1.97, -5.91, 14.65], [0.18, -2.89, 15.74], [5.23, -2.84, 15.58], [10.38, -2.48, 15.81], [2.5, -7.07, 15.65], [7.77, -6.9, 15.53], [12.76, -6.85, 15.64], [1.71, -2.68, 16.2], [6.69, -2.66, 16.25], [11.62, -2.16, 16.78], [3.98, -6.72, 16.21], [9.08, -6.77, 16.44], [13.93, -6.39, 16.64], [4.18, -3.34, 16.71], [9.25, -3.34, 16.59], [14.17, -2.86, 17.05], [6.52, -7.42, 16.41], [11.6, -7.54, 16.51], [1.5, -7.25, 16.9], [2.75, -3.02, 17.39], [7.82, -3.07, 17.34], [12.72, -2.84, 17.72], [5.16, -7.14, 17.25], [10.27, -7.28, 17.4], [0.09, -7.03, 17.64], [2.23, -4.33, 18.2], [7.43, -4.43, 18.11], [12.3, -4.34, 18.09], [4.79, -8.51, 18.04], [9.9, -8.66, 18.11], [14.47, -8.46, 18.18], [2.84, -1.77, 18.42], [7.93, -1.88, 18.43], [12.81, -1.93, 19.05], [5.32, -5.94, 18.32], [10.53, -6.19, 18.56], [0.26, -6.0, 18.86], [3.8, -0.69, 19.16], [8.86, -0.82, 19.2], [13.71, -0.66, 19.44], [6.31, -4.98, 19.16], [11.36, -4.99, 19.23], [1.29, -4.88, 19.39], [0.4, -3.66, 19.99], [5.54, -3.72, 19.82], [10.39, -3.87, 19.83], [2.93, -7.93, 19.79], [7.99, -8.05, 19.81], [12.73, -8.01, 20.1], [4.6, -1.41, 20.36], [9.68, -1.47, 20.41], [-0.14, -1.15, 20.54], [6.97, -5.79, 20.38], [12.3, -5.49, 20.46], [2.16, -5.54, 20.57], [8.62, -2.57, 9.57], [3.88, -0.42, 9.74], [1.3, -0.4, 9.67], [2.64, -4.92, 11.44], [5.59, -0.61, 11.5], [4.47, -4.61, 9.8], [4.28, -4.56, 1.31], [4.18, -0.39, 1.15], [7.15, -4.59, 1.16], [7.14, -0.37, 1.25], [10.07, -4.57, 1.25], [10.15, -0.38, 1.2], [13.16, -4.62, 1.29], [13.04, -0.33, 1.28], [1.09, -4.54, 1.31], [1.26, -0.37, 1.26], [4.19, -2.49, 3.3], [4.16, -6.69, 3.29], [7.13, -2.47, 3.3], [7.18, -6.72, 3.28], [10.15, -2.49, 3.28], [10.1, -6.69, 3.31], [13.1, -2.48, 3.31], [13.11, -6.7, 3.3], [1.18, -2.47, 3.3], [1.2, -6.7, 3.32], [4.21, -0.38, 5.4], [4.14, -4.6, 5.39], [7.13, -0.38, 5.42], [7.19, -4.59, 5.41], [10.14, -0.37, 5.44], [10.11, -4.59, 5.39], [13.11, -0.36, 5.4], [13.1, -4.59, 5.4], [1.17, -0.38, 5.37], [1.22, -4.59, 5.43], [4.13, -6.72, 7.48], [4.18, -2.5, 7.51], [7.17, -6.74, 7.53], [7.16, -2.45, 7.45], [10.16, -6.69, 7.58], [10.15, -2.46, 7.5], [13.09, -6.69, 7.55], [13.12, -2.45, 7.55], [1.2, -6.67, 7.51], [1.16, -2.52, 7.5], [4.34, -6.64, 11.94], [4.11, -2.63, 11.65], [6.99, -6.92, 11.58], [9.92, -2.22, 11.51], [10.24, -4.57, 9.51], [10.14, -0.26, 9.54], [13.08, -4.5, 9.45], [13.22, -0.37, 9.54], [1.03, -4.59, 9.56], [7.3, -0.4, 9.65], [13.42, -5.78, 11.74], [0.94, -7.19, 11.75], [13.06, -2.65, 11.7], [7.28, -2.48, 11.75], [1.37, -2.39, 11.86], [11.71, -8.34, 11.9], [9.24, -5.42, 11.76]]}, "notes_on_the_results": {"doubts": ["For the Al interstitial, at the interface: in r²SCAN, the cell without the defect is magnetic, which may be an artefact.", "For the Al interstitial, at the interface: the final single point at its lowest form is magnetic, which lowers it by 0.12 eV in r²SCAN, and it wasn't relaxed in that state.", "For the Al interstitial, at the interface: the final single point at its highest point along [001] is magnetic, which lowers it by 0.13 eV in r²SCAN, and it wasn't relaxed in that state.", "For the Al interstitial, at the interface: the final single point at its highest point along [1-10] is magnetic, which lowers it by 0.12 eV in r²SCAN, and it wasn't relaxed in that state.", "For the Al interstitial, in the perfect crystal: its lowest form has an atom on another element's site, and might come apart.", "For the Al interstitial, in the perfect crystal: its route in any direction passes a form with an atom on another element's site, and such routes weren't sought systematically."]}, "run_times": ["search for forms and paths on the learned potential PET-MAD (235 atoms): 16,716 s on 16 vCPUs (Intel Xeon).", "r²SCAN relaxations of forms, paths and saddles in the DFT code, 32 runs (235 atoms): 112 to 2,692 s each on 16 vCPUs (AMD EPYC, AMD EPYC 9755, Intel Xeon, Intel Xeon 6975P-C).", "search for forms and paths on the learned potential PET-MAD, 12 runs (129 to 235 atoms): 2 to 4,533 s each on 8 vCPUs (AMD EPYC, Intel Xeon).", "r²SCAN single point, with a search for lower electronic states, in the DFT code, 10 runs (235 atoms): 1,448 to 3,325 s each on 32 vCPUs (AMD EPYC, AMD EPYC 9755).", "r²SCAN single point, with a search for lower electronic states, in the DFT code, 11 runs (129 to 433 atoms): 35 to 275 s each on one H100.", "PBEsol stresses of the perfect crystal, for its lattice, in the DFT code (2 atoms): 5 s on 16 vCPUs (AMD EPYC).", "PBEsol single point, with a search for lower electronic states, in the DFT code, 5 runs (234 to 235 atoms): 31 to 41 s each on one H100.", "RPBE stresses of the perfect crystal, for its lattice, in the DFT code (2 atoms): 5 s on 16 vCPUs (AMD EPYC).", "RPBE single point, with a search for lower electronic states, in the DFT code, 5 runs (234 to 235 atoms): 42 to 61 s each on one H100.", "r²SCAN relaxations of forms, paths and saddles in the DFT code, 6 runs (129 atoms): 118 to 836 s each on 8 vCPUs (AMD EPYC, Intel Xeon).", "r²SCAN single point, with a search for lower electronic states, in the DFT code, 4 runs (128 to 129 atoms): 28 to 44 s each on one H200.", "PBEsol single point, with a search for lower electronic states, in the DFT code, 2 runs (129 atoms): 20 to 21 s each on one H200.", "RPBE single point, with a search for lower electronic states, in the DFT code, 2 runs (129 atoms): 21 to 24 s each on one H200.", "r²SCAN single point, with a search for lower electronic states, in the DFT code (128 atoms): 397 s on 16 vCPUs (AMD EPYC).", "PBEsol single point, with a search for lower electronic states, in the DFT code (128 atoms): 121 s on 16 vCPUs (AMD EPYC).", "RPBE single point, with a search for lower electronic states, in the DFT code (128 atoms): 146 s on 16 vCPUs (AMD EPYC).", "r²SCAN relaxation (129 atoms): 191 s on 8 vCPUs (Intel Xeon).", "r²SCAN relaxation (433 atoms): 22 s on one H100."]}